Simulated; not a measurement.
{"material": "R-3m LaCuO₂(01-12) on P4/nmm LaOF(100)", "family": "junctions of semiconductors and insulators", "design": {"substrate": "LaOF", "film": "LaCuO2", "fit": 1}, "method": "One abrupt interface between two stoichiometric slabs in vacuum, at 0 K, with the film strained to the substrate. Indices are on the axes of each space group's standard setting. Each crystal was relaxed beforehand in r²SCAN+rVV10 in VASP. The learned potential PET-MAD ranked its faces and endings, and with D3 chose the arrangement, and but for magnetic metals and some other magnets set the film's thinning and inner displacements and each slab's far face, which DFT holds as they are. r²SCAN+rVV10 in our DFT code (PAW, 480 eV, dipole correction) relaxed up to 6 Å on each side of the interface, and the same atoms of each slab alone, for up to three pairs of endings. The values are those of the pair with the highest work of separation less the cost of its two cuts, which is the potential's less what the bare slabs gain in DFT. Band edges are those of the unstrained bulk crystals in HSE06, plus any spin–orbit shift from r²SCAN in VASP, lined up by the atoms' potentials in each slab's middle, and followed to the interface along any field there.", "check_against_measurements": {"summary": "The valence offsets were compared with published measurements on 103 pairs, whatever face was measured, and the conduction offsets on 40, many of them derived from measured gaps. They were 0.91 and 0.93 eV off (root mean square). Half of the valence offsets were within 0.38 eV, but 19 missed by over 1 eV, and the worst by 3.9 eV. Sorted afterwards, those with a face that is said to be made neutral by a partly filled plane, or with a warning of a field, did no better than predicting no change, and those with a gap of over 6 eV were about 1.2 eV off. The work and the dipole are unchecked. About a fifth of the library was added after this comparison: most of its magnets, ordered alloys and semimetals, every crystal of over 24 atoms, and those with Pr, Nd or a noble gas.", "properties": {"valence offset": {"bar": "missed, with a mean error in a change of 0.92 eV, against a bar of 0.35 and 1.76 for predicting no change", "least_change_taken_as_resolved": "0.95 eV"}, "conduction offset": {"bar": "missed, with a mean error in a change of 0.70 eV, against a bar of 0.35 and 1.42 for predicting no change", "least_change_taken_as_resolved": "0.95 eV"}}}, "known_limit": "Our DFT code often warns that a k-mesh, which is shifted off Γ, lacks the crystal's symmetry. For 107 bulk crystals with that warning, the HSE06 gaps were within 0.1 eV of VASP's. Its effect on the slabs is untested.", "warnings": ["Nothing tests how far the two crystals would react in time, or whether this interface could be grown. Other faces, endings or oxygen contents can give very different values."], "caution": "Some of these results are doubtful; see the notes after them.", "substrate": {"formula": "LaOF", "space_group": "P4/nmm", "lattice_lengths_A": [4.059, 4.059, 5.797], "face": "(100)", "cells_in_the_ending": 1, "outer_planes_before_relaxing": "LaOF, LaOF at 2.0 Å", "on_the_relaxed_bare_face": "each element's outermost atom lies at a depth of 0.0 Å for O, 0.1 Å for F and 0.1 Å for La", "hse06_gap_eV": 6.39, "r2scan_rvv10_gap_without_spin_orbit_coupling_eV": 5.02, "spin_orbit_coupling_included": true, "bare_ionisation_energy_eV": 5.82, "bare_electron_affinity_eV": -0.57}, "film": {"formula": "LaCuO2", "space_group": "R-3m", "lattice_lengths_A": [3.832, 3.832, 16.906], "face": "(01-12)", "cells_in_the_ending": 1, "outer_planes_before_relaxing": "O, LaCu at 0.7 Å, O at 1.3 Å", "on_the_relaxed_bare_face": "each element's outermost atom lies at a depth of 0.0 Å for O, 0.5 Å for La and 0.5 Å for Cu", "note": "The lattice lengths are the unstrained crystal's, and the bare levels the strained film's.", "hse06_gap_eV": 3.82, "r2scan_rvv10_gap_without_spin_orbit_coupling_eV": 2.72, "spin_orbit_coupling_included": true, "bare_ionisation_energy_eV": 5.24, "bare_electron_affinity_eV": 1.42}, "fit": "5 cells of LaCuO₂(01-12) on 5 of LaOF(100), with [20-2-1] along [011], in 117.6 Å² and 255 atoms; the film is strained by +3.3% and −1.8% in the plane and −0.9% along its normal", "values": {"valence_offset_eV": 1.14, "conduction_offset_eV": -1.44, "work_of_separation_J_per_m2": 0.74, "shortest_distance_across_A": 2.43, "interface_dipole_eV": 0.56, "alignment": "straddling (type I), with the lower conduction edge in LaCuO₂ and the higher valence edge in LaCuO₂"}, "standard_errors": {}, "definitions": {"valence_offset_eV": "The film's valence edge less the substrate's.", "conduction_offset_eV": "The film's conduction edge less the substrate's.", "work_of_separation_J_per_m2": "The energy to part the interface into two relaxed slabs, with the film still strained.", "shortest_distance_across_A": "The shortest distance between an atom of the substrate and one of the film.", "interface_dipole_eV": "How far joining raises the film's levels against the substrate's, from where a common vacuum level puts them."}, "search": ["the learned potential PET-MAD, with D3's dispersion, relaxed 32 placings, and has a work of separation of 0.81 J/m² for this one", "LaOF ends, before relaxing and in one cell of its face, in LaOF, LaOF at 2.0 Å", "LaCuO₂ ends, before relaxing and in one cell of its face, in O, LaCu at 0.7 Å, O at 1.3 Å"], "other_endings": [], "bonding": "shortest distance across 2.43 Å (La–F, the film's atom first); contacts within 1.17 times their covalent radii and 0.7 Å of both atoms' shortest: La–F 2.6 per nm² at 2.43–2.73 Å, La–O 2.6 per nm² at 2.51–2.62 Å, O–La 6.0 per nm² at 2.55–3.15 Å, Cu–La 3.4 per nm² at 3.13–3.45 Å, La–La 0.9 per nm² at 3.39 Å", "structure": {"cell_A": [[4.059, 5.797, 0.0], [-12.176, 11.594, 0.0], [0.0, 0.0, 48.0]], "symbols": "La O F La O F La O F La O F La O F La O F La O F La O F La O F La O F La O F La O F La O F La O F La O F La O F La O F La O F La O F La O F La O F La O F La O F La O F La O F La O F La O F La O F La O F La O F La O F La O F La O F La O F La O F La O F La O F La O F La O F La O F La O F La O F La O F La O F La O F O La Cu O O La Cu O O La Cu O O La Cu O O La Cu O O La Cu O O La Cu O O La Cu O O La Cu O O La Cu O O La Cu O O La Cu O O La Cu O O La Cu O O La Cu O O La Cu O O La Cu O O La Cu O O La Cu O O La Cu O O La Cu O O La Cu O O La Cu O O La Cu O O La Cu O O La Cu O O La Cu O O La Cu O O La Cu O O La Cu O", "substrate_atoms": 135, "positions_from_the_learned_potential_A": [[-6.09, 12.89, 6.89], [-8.11, 11.72, 6.8], [-8.11, 14.48, 6.88], [-8.12, 16.17, 8.73], [-6.09, 11.65, 8.8], [-6.09, 14.51, 8.82], [-6.09, 12.84, 10.89], [-8.12, 11.59, 10.85], [-8.12, 14.49, 10.86], [-8.12, 16.14, 12.89], [-6.09, 11.59, 12.89], [-6.09, 14.49, 12.89], [-6.09, 12.85, 14.92], [-8.12, 11.59, 14.92], [-8.12, 14.49, 14.92], [-8.12, 16.14, 16.95], [-6.09, 11.59, 16.95], [-6.09, 14.49, 16.95], [-6.11, 12.84, 18.95], [-8.14, 11.59, 18.98], [-8.2, 14.5, 19.03], [-8.12, 16.16, 21.14], [-6.05, 11.53, 20.92], [-6.26, 14.41, 20.96], [-6.05, 12.65, 22.88], [-8.07, 11.65, 22.86], [-7.71, 14.41, 23.47], [-2.03, 7.09, 6.89], [-4.05, 5.92, 6.8], [-4.05, 8.69, 6.88], [-4.06, 10.37, 8.73], [-2.03, 5.85, 8.8], [-2.03, 8.71, 8.82], [-2.03, 7.05, 10.89], [-4.06, 5.79, 10.85], [-4.06, 8.7, 10.86], [-4.06, 10.34, 12.89], [-2.03, 5.8, 12.89], [-2.03, 8.7, 12.89], [-2.03, 7.05, 14.92], [-4.06, 5.8, 14.92], [-4.06, 8.7, 14.92], [-4.06, 10.34, 16.95], [-2.03, 5.8, 16.95], [-2.03, 8.7, 16.95], [-2.01, 7.08, 18.97], [-4.04, 5.82, 19.01], [-4.03, 8.69, 18.95], [-4.03, 10.31, 21.0], [-2.02, 5.92, 21.06], [-2.01, 8.79, 21.05], [-1.77, 7.28, 23.04], [-4.06, 6.46, 23.23], [-5.75, 9.51, 23.56], [-6.09, 7.09, 6.89], [-4.05, 11.72, 6.8], [-8.11, 8.69, 6.88], [-8.12, 10.37, 8.73], [-6.09, 5.85, 8.8], [-6.09, 8.71, 8.82], [-6.09, 7.05, 10.89], [-4.06, 11.59, 10.85], [-8.12, 8.7, 10.86], [-8.12, 10.34, 12.89], [-2.03, 11.59, 12.89], [-6.09, 8.7, 12.89], [-6.09, 7.05, 14.92], [-4.06, 11.59, 14.92], [-8.12, 8.7, 14.92], [-8.12, 10.34, 16.95], [-2.03, 11.59, 16.95], [-6.09, 8.7, 16.95], [-6.08, 7.05, 18.96], [-4.04, 11.58, 18.99], [-8.14, 8.67, 18.97], [-8.15, 10.31, 21.01], [-6.07, 5.87, 21.04], [-6.04, 8.67, 20.93], [-6.31, 7.19, 22.96], [-3.99, 11.45, 23.02], [-8.31, 8.51, 22.61], [-10.15, 12.89, 6.89], [0.0, 0.12, 6.8], [0.01, 2.89, 6.88], [-0.0, 4.57, 8.73], [-10.15, 11.65, 8.8], [2.03, 2.91, 8.82], [-10.15, 12.84, 10.89], [-8.12, 17.38, 10.85], [0.0, 2.9, 10.86], [-0.0, 4.54, 12.89], [-10.15, 11.59, 12.89], [2.03, 2.9, 12.89], [-10.15, 12.85, 14.92], [0.0, 0.0, 14.92], [-0.0, 2.9, 14.92], [-0.0, 4.54, 16.95], [-10.15, 11.59, 16.95], [2.03, 2.9, 16.95], [-10.17, 12.83, 19.01], [-8.1, 17.36, 19.0], [0.06, 2.9, 19.02], [-0.02, 4.62, 21.09], [-10.2, 11.58, 21.09], [2.0, 2.9, 21.38], [-10.0, 12.71, 23.2], [-0.09, 0.19, 23.14], [-1.27, 3.7, 23.24], [2.03, 7.09, 6.89], [0.0, 5.92, 6.8], [0.01, 8.69, 6.88], [-4.06, 4.57, 8.73], [2.03, 5.85, 8.8], [-2.03, 2.91, 8.82], [2.03, 7.05, 10.89], [-0.0, 5.79, 10.85], [0.0, 8.7, 10.86], [-4.06, 4.54, 12.89], [2.03, 5.8, 12.89], [-2.03, 2.9, 12.89], [2.03, 7.05, 14.92], [-0.0, 5.8, 14.92], [0.0, 8.7, 14.92], [-4.06, 4.54, 16.95], [2.03, 5.8, 16.95], [-2.03, 2.9, 16.95], [2.04, 7.05, 18.94], [-0.01, 5.8, 19.0], [-0.02, 8.73, 19.0], [-4.02, 4.75, 21.15], [2.08, 5.82, 20.95], [-2.04, 2.95, 20.83], [2.01, 7.24, 22.8], [0.15, 6.07, 22.86], [0.08, 8.89, 22.95], [-7.93, 13.19, 41.2], [-7.64, 15.45, 40.76], [-9.53, 12.6, 40.67], [-0.62, 3.9, 40.2], [-7.6, 15.46, 38.41], [-11.19, 12.0, 37.8], [-9.19, 14.89, 37.77], [1.4, 2.71, 37.16], [-11.26, 11.97, 35.37], [1.36, 2.69, 34.74], [-7.17, 13.7, 34.74], [1.79, 5.0, 34.11], [1.25, 2.57, 32.31], [-8.87, 13.01, 31.68], [-0.35, 1.99, 31.68], [-8.44, 15.32, 31.05], [-8.91, 12.98, 29.22], [-8.46, 15.32, 28.7], [-10.53, 12.44, 28.61], [-1.53, 3.68, 28.05], [-8.52, 15.23, 26.33], [3.92, 5.92, 25.62], [2.06, 2.99, 25.84], [0.58, 2.35, 25.09], [2.62, 5.07, 41.2], [-1.15, 1.54, 40.76], [1.02, 4.48, 40.67], [-2.24, 7.37, 40.2], [-1.1, 1.55, 38.41], [-0.64, 3.88, 37.8], [1.37, 6.77, 37.77], [-0.23, 6.19, 37.16], [-0.7, 3.85, 35.37], [-0.27, 6.17, 34.74], [3.38, 5.58, 34.74], [0.16, 8.48, 34.11], [-0.38, 6.05, 32.31], [1.68, 4.89, 31.68], [-1.97, 5.47, 31.68], [2.11, 7.21, 31.05], [1.63, 4.88, 29.26], [2.02, 7.18, 28.61], [0.05, 4.27, 28.68], [-3.21, 7.08, 28.01], [1.92, 7.3, 25.93], [-1.33, 3.85, 25.67], [0.18, 6.81, 25.74], [-1.46, 6.19, 25.29], [1.0, 8.55, 41.2], [-2.77, 5.02, 40.76], [-0.6, 7.96, 40.67], [-3.87, 10.85, 40.2], [-2.73, 5.03, 38.41], [-2.26, 7.36, 37.8], [-4.32, 4.45, 37.77], [-1.85, 9.67, 37.16], [-2.33, 7.33, 35.37], [-1.89, 9.64, 34.74], [-2.3, 3.26, 34.74], [-5.52, 6.16, 34.11], [-2.0, 9.53, 32.31], [0.06, 8.37, 31.68], [-3.6, 8.95, 31.68], [-3.57, 4.89, 31.05], [-0.03, 8.28, 29.26], [-3.67, 4.79, 28.65], [-1.6, 7.67, 28.59], [-4.73, 10.72, 27.9], [-3.72, 4.51, 26.25], [-3.71, 6.85, 25.67], [-1.24, 9.58, 25.67], [-2.78, 8.97, 24.93], [-4.68, 6.23, 41.2], [-4.39, 8.5, 40.76], [-2.23, 11.44, 40.67], [-5.49, 14.33, 40.2], [-4.35, 8.5, 38.41], [-3.89, 10.84, 37.8], [-5.94, 7.93, 37.77], [-7.53, 7.35, 37.16], [-3.95, 10.81, 35.37], [-7.57, 7.32, 34.74], [-3.92, 6.74, 34.74], [-7.14, 9.64, 34.11], [-3.62, 13.01, 32.31], [-5.62, 6.05, 31.68], [-5.22, 12.42, 31.68], [-5.19, 8.37, 31.05], [-5.66, 6.07, 29.24], [-5.1, 8.45, 28.69], [-3.17, 11.33, 28.56], [-6.37, 14.2, 28.08], [-5.4, 8.4, 26.32], [-4.59, 10.58, 25.41], [-7.05, 7.85, 25.93], [-4.5, 13.06, 25.19], [-6.31, 9.71, 41.2], [-6.02, 11.97, 40.76], [-7.91, 9.12, 40.67], [-11.17, 12.01, 40.2], [-5.97, 11.98, 38.41], [-5.51, 14.31, 37.8], [-7.56, 11.41, 37.77], [-9.16, 10.83, 37.16], [-5.57, 14.28, 35.37], [-9.2, 10.8, 34.74], [-5.55, 10.22, 34.74], [-8.76, 13.12, 34.11], [-9.31, 10.69, 32.31], [-7.25, 9.53, 31.68], [-6.84, 15.9, 31.68], [-6.82, 11.85, 31.05], [-7.22, 9.54, 29.24], [-6.83, 11.82, 28.52], [-8.81, 8.95, 28.65], [0.02, 0.28, 28.03], [-6.81, 11.94, 26.05], [-6.32, 14.39, 25.76], [-8.47, 11.37, 25.68], [-10.14, 10.94, 25.13]], "relaxed_positions_A": [[-6.09, 12.89, 6.89], [-8.11, 11.72, 6.8], [-8.11, 14.48, 6.88], [-8.12, 16.17, 8.73], [-6.09, 11.65, 8.8], [-6.09, 14.51, 8.82], [-6.09, 12.84, 10.89], [-8.12, 11.59, 10.85], [-8.12, 14.49, 10.86], [-8.12, 16.14, 12.89], [-6.09, 11.59, 12.89], [-6.09, 14.49, 12.89], [-6.09, 12.85, 14.92], [-8.12, 11.59, 14.92], [-8.12, 14.49, 14.92], [-8.12, 16.14, 16.95], [-6.09, 11.59, 16.95], [-6.09, 14.49, 16.95], [-6.11, 12.86, 18.95], [-8.14, 11.6, 18.97], [-8.21, 14.51, 19.02], [-8.13, 16.16, 21.13], [-6.06, 11.54, 20.92], [-6.28, 14.42, 20.95], [-6.06, 12.67, 22.88], [-8.08, 11.64, 22.89], [-7.75, 14.4, 23.47], [-2.03, 7.09, 6.89], [-4.05, 5.92, 6.8], [-4.05, 8.69, 6.88], [-4.06, 10.37, 8.73], [-2.03, 5.85, 8.8], [-2.03, 8.71, 8.82], [-2.03, 7.05, 10.89], [-4.06, 5.79, 10.85], [-4.06, 8.7, 10.86], [-4.06, 10.34, 12.89], [-2.03, 5.8, 12.89], [-2.03, 8.7, 12.89], [-2.03, 7.05, 14.92], [-4.06, 5.8, 14.92], [-4.06, 8.7, 14.92], [-4.06, 10.34, 16.95], [-2.03, 5.8, 16.95], [-2.03, 8.7, 16.95], [-2.01, 7.09, 18.97], [-4.04, 5.82, 19.0], [-4.03, 8.7, 18.94], [-4.04, 10.32, 20.99], [-2.02, 5.93, 21.06], [-2.03, 8.79, 21.04], [-1.77, 7.29, 23.02], [-4.07, 6.46, 23.21], [-5.78, 9.48, 23.59], [-6.09, 7.09, 6.89], [-4.05, 11.72, 6.8], [-8.11, 8.69, 6.88], [-8.12, 10.37, 8.73], [-6.09, 5.85, 8.8], [-6.09, 8.71, 8.82], [-6.09, 7.05, 10.89], [-4.06, 11.59, 10.85], [-8.12, 8.7, 10.86], [-8.12, 10.34, 12.89], [-2.03, 11.59, 12.89], [-6.09, 8.7, 12.89], [-6.09, 7.05, 14.92], [-4.06, 11.59, 14.92], [-8.12, 8.7, 14.92], [-8.12, 10.34, 16.95], [-2.03, 11.59, 16.95], [-6.09, 8.7, 16.95], [-6.08, 7.06, 18.96], [-4.04, 11.59, 18.98], [-8.14, 8.68, 18.96], [-8.15, 10.32, 21.0], [-6.08, 5.87, 21.03], [-6.02, 8.68, 20.93], [-6.31, 7.19, 22.95], [-4.01, 11.44, 23.02], [-8.31, 8.49, 22.56], [-10.15, 12.89, 6.89], [0.0, 0.12, 6.8], [0.01, 2.89, 6.88], [-0.0, 4.57, 8.73], [-10.15, 11.65, 8.8], [2.03, 2.91, 8.82], [-10.15, 12.84, 10.89], [-8.12, 17.38, 10.85], [0.0, 2.9, 10.86], [0.0, 4.54, 12.89], [-10.15, 11.59, 12.89], [2.03, 2.9, 12.89], [-10.15, 12.85, 14.92], [0.0, 0.0, 14.92], [0.0, 2.9, 14.92], [0.0, 4.54, 16.95], [-10.15, 11.59, 16.95], [2.03, 2.9, 16.95], [-10.17, 12.84, 19.01], [-8.1, 17.37, 19.0], [0.06, 2.91, 19.0], [-0.01, 4.62, 21.08], [-10.19, 11.58, 21.07], [1.97, 2.91, 21.37], [-10.02, 12.72, 23.17], [-0.09, 0.2, 23.12], [-1.23, 3.68, 23.23], [2.03, 7.09, 6.89], [0.0, 5.92, 6.8], [0.01, 8.69, 6.88], [-4.06, 4.57, 8.73], [2.03, 5.85, 8.8], [-2.03, 2.91, 8.82], [2.03, 7.05, 10.89], [-0.0, 5.79, 10.85], [0.0, 8.7, 10.86], [-4.06, 4.54, 12.89], [2.03, 5.8, 12.89], [-2.03, 2.9, 12.89], [2.03, 7.05, 14.92], [0.0, 5.8, 14.92], [0.0, 8.7, 14.92], [-4.06, 4.54, 16.95], [2.03, 5.8, 16.95], [-2.03, 2.9, 16.95], [2.04, 7.06, 18.94], [-0.01, 5.8, 18.99], [-0.02, 8.73, 18.99], [-4.02, 4.76, 21.15], [2.08, 5.83, 20.95], [-2.03, 2.96, 20.83], [2.01, 7.24, 22.8], [0.14, 6.07, 22.87], [0.08, 8.89, 22.94], [-7.89, 13.2, 41.24], [-7.6, 15.46, 40.8], [-9.49, 12.61, 40.71], [-0.57, 3.91, 40.24], [-7.55, 15.47, 38.45], [-11.15, 12.01, 37.84], [-9.14, 14.9, 37.81], [1.44, 2.72, 37.2], [-11.21, 11.98, 35.41], [1.4, 2.7, 34.78], [-7.12, 13.71, 34.78], [1.83, 5.02, 34.15], [1.29, 2.59, 32.35], [-8.83, 13.02, 31.72], [-0.3, 2.0, 31.72], [-8.39, 15.34, 31.09], [-8.91, 12.98, 29.25], [-8.45, 15.31, 28.73], [-10.53, 12.45, 28.64], [-1.52, 3.67, 28.08], [-8.49, 15.23, 26.35], [3.94, 5.92, 25.63], [2.08, 3.01, 25.85], [0.6, 2.35, 25.12], [2.67, 5.08, 41.24], [-1.1, 1.55, 40.8], [1.06, 4.49, 40.71], [-2.2, 7.38, 40.24], [-1.06, 1.56, 38.45], [-0.6, 3.89, 37.84], [1.41, 6.78, 37.81], [-0.18, 6.2, 37.2], [-0.66, 3.86, 35.41], [-0.22, 6.18, 34.78], [3.43, 5.59, 34.78], [0.21, 8.49, 34.15], [-0.33, 6.06, 32.35], [1.73, 4.9, 31.72], [-1.93, 5.48, 31.72], [2.16, 7.22, 31.09], [1.64, 4.87, 29.29], [2.02, 7.17, 28.63], [0.06, 4.26, 28.7], [-3.19, 7.07, 28.03], [1.92, 7.3, 25.91], [-1.34, 3.84, 25.68], [0.19, 6.79, 25.7], [-1.46, 6.17, 25.29], [1.04, 8.56, 41.24], [-2.73, 5.03, 40.8], [-0.56, 7.97, 40.71], [-3.82, 10.86, 40.24], [-2.68, 5.04, 38.45], [-2.22, 7.37, 37.84], [-4.27, 4.46, 37.81], [-1.81, 9.68, 37.2], [-2.28, 7.34, 35.41], [-1.85, 9.65, 34.78], [-2.25, 3.28, 34.78], [-5.47, 6.18, 34.15], [-1.96, 9.54, 32.35], [0.1, 8.38, 31.72], [-3.55, 8.96, 31.72], [-3.52, 4.9, 31.09], [-0.03, 8.27, 29.29], [-3.67, 4.79, 28.67], [-1.59, 7.66, 28.62], [-4.72, 10.74, 27.92], [-3.72, 4.49, 26.26], [-3.69, 6.84, 25.68], [-1.23, 9.59, 25.65], [-2.77, 8.96, 24.92], [-4.64, 6.24, 41.24], [-4.35, 8.51, 40.8], [-2.18, 11.45, 40.71], [-5.45, 14.34, 40.24], [-4.31, 8.52, 38.45], [-3.84, 10.85, 37.84], [-5.9, 7.94, 37.81], [-7.49, 7.36, 37.2], [-3.91, 10.82, 35.41], [-7.53, 7.34, 34.78], [-3.88, 6.75, 34.78], [-7.1, 9.65, 34.15], [-3.58, 13.02, 32.35], [-5.58, 6.06, 31.72], [-5.17, 12.44, 31.72], [-5.15, 8.38, 31.09], [-5.65, 6.07, 29.28], [-5.09, 8.44, 28.72], [-3.16, 11.34, 28.58], [-6.35, 14.19, 28.12], [-5.39, 8.38, 26.35], [-4.6, 10.57, 25.42], [-7.03, 7.83, 25.93], [-4.48, 13.05, 25.18], [-6.26, 9.72, 41.24], [-5.97, 11.98, 40.8], [-7.87, 9.13, 40.71], [-11.13, 12.02, 40.24], [-5.93, 11.99, 38.45], [-5.47, 14.33, 37.84], [-7.52, 11.42, 37.81], [-9.11, 10.84, 37.2], [-5.53, 14.29, 35.41], [-9.15, 10.81, 34.78], [-5.5, 10.23, 34.78], [-8.72, 13.13, 34.15], [-9.26, 10.7, 32.35], [-7.2, 9.54, 31.72], [-6.8, 15.91, 31.72], [-6.77, 11.86, 31.09], [-7.2, 9.53, 29.27], [-6.83, 11.81, 28.53], [-8.78, 8.93, 28.68], [0.03, 0.28, 28.06], [-6.8, 11.93, 26.05], [-6.3, 14.39, 25.79], [-8.46, 11.38, 25.65], [-10.13, 10.94, 25.13]], "largest_force_eV_per_A": 0.043}, "notes_on_the_results": {"warnings": ["The joined cell has rearranged, moving an atom of F in LaOF by 2.0 Å, and another search could end elsewhere."]}, "run_times": ["structure search with the learned potential PET-MAD and D3 (255 atoms): 664 s on 16 vCPUs (AMD EPYC).", "r²SCAN+rVV10 potentials and edges of a bulk crystal in our DFT code, 2 runs (4 to 6 atoms): 4 to 9 s each on 16 vCPUs (AMD EPYC, Intel Xeon).", "HSE06 band edges of a bulk crystal in our DFT code, 2 runs (4 to 6 atoms): 7 to 8 s each on 16 vCPUs (AMD EPYC).", "r²SCAN+rVV10 relaxation of a slab in our DFT code, 3 runs (120 to 255 atoms): 240 to 1,940 s each on 16 vCPUs (Intel Xeon).", "r²SCAN+rVV10 single point of a slab in our DFT code (255 atoms): 543 s on 60 vCPUs (Intel Xeon).", "r²SCAN+rVV10 single point of a slab in our DFT code, 2 runs (120 to 135 atoms): 212 to 285 s each on 16 vCPUs (Intel Xeon)."]}